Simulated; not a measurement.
{"series": "Adsorption of the hydrogen halides on Si(111), with one Cl on each top Si atom", "what_changes": "the halogen", "about": "These values are gathered from the members' own records, and the series may have further members that aren't given here. A pair of members is compared in the methods that have both. The methods disagree on it if two put it in opposite orders, each by more than any stated margin, and it's otherwise too close to tell if one is within that margin. Signs are counted likewise. A percentage is null where the mean size is within the margin. Agreement between methods doesn't show that they're right.", "quantities": [{"quantity": "adsorption energy, in eV", "methods_and_checks": ["Plane-wave PAW DFT, with one adsorbate in a periodic slab's cell. A learned potential proposed the poses, r²SCAN+rVV10 relaxed the best, and the other functionals took its lowest structure, which they relaxed again on metals and left as it was elsewhere, so another form may be lower in them. Each value is for the lowest structure found in which the adsorbate stays whole, counted from the clean slab and the free adsorbate, and is negative for binding. A member that reacted in every start, or in effect in its lowest structure, is missing. Reactions weren't searched for and no barrier was calculated, so a member with no remark on a lower product may be only metastable too. Members can also differ in their cell, as each one's coverage shows, and unlike surfaces in their slab's thickness and in how fully they're ended."], "members": [{"member": "HF", "note": "0.9 per nm²; no bond to the surface; its class is unchecked against measurements", "r²SCAN+rVV10": -0.17, "rev-vdW-DF2": -0.13, "RPBE-D3": -0.14, "HSE06-D3": -0.13, "ωB97M-V": -0.14}, {"member": "HCl", "note": "0.9 per nm²; no bond to the surface; its class is unchecked against measurements", "r²SCAN+rVV10": -0.15, "rev-vdW-DF2": -0.14, "RPBE-D3": -0.15, "HSE06-D3": -0.16, "ωB97M-V": -0.15}, {"member": "HBr", "note": "0.9 per nm²; no bond to the surface; its class is unchecked against measurements", "r²SCAN+rVV10": -0.16, "rev-vdW-DF2": -0.14, "RPBE-D3": -0.16, "HSE06-D3": -0.18, "ωB97M-V": -0.16}], "agreement": {"margin": 0.05, "all methods": {"on_each_member's_sign": {"agree": 3, "disagree": 0}, "on_each_pair's_order": {"agree": 0, "disagree": 0, "too_close_to_tell": 3}}, "rev-vdW-DF2 against r²SCAN+rVV10": {"on_each_member's_sign": {"agree": 3, "disagree": 0}, "on_each_pair's_order": {"agree": 0, "disagree": 0, "too_close_to_tell": 3}, "mean_difference": 0.0233, "mean_absolute_difference_as_percent_of_the_mean_size": 14.6, "mean_absolute_difference_in_changes_between_members_as_percent_of_their_mean_size": null}, "RPBE-D3 against r²SCAN+rVV10": {"on_each_member's_sign": {"agree": 3, "disagree": 0}, "on_each_pair's_order": {"agree": 0, "disagree": 0, "too_close_to_tell": 3}, "mean_difference": 0.01, "mean_absolute_difference_as_percent_of_the_mean_size": 6.2, "mean_absolute_difference_in_changes_between_members_as_percent_of_their_mean_size": null}, "HSE06-D3 against r²SCAN+rVV10": {"on_each_member's_sign": {"agree": 3, "disagree": 0}, "on_each_pair's_order": {"agree": 0, "disagree": 0, "too_close_to_tell": 3}, "mean_difference": 0.00333, "mean_absolute_difference_as_percent_of_the_mean_size": 14.6, "mean_absolute_difference_in_changes_between_members_as_percent_of_their_mean_size": null}, "ωB97M-V against r²SCAN+rVV10": {"on_each_member's_sign": {"agree": 3, "disagree": 0}, "on_each_pair's_order": {"agree": 0, "disagree": 0, "too_close_to_tell": 3}, "mean_difference": 0.01, "mean_absolute_difference_as_percent_of_the_mean_size": 6.2, "mean_absolute_difference_in_changes_between_members_as_percent_of_their_mean_size": null}}}]}